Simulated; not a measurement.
{"formula": "Ca2Nb2O7", "space_group": "Cmc2_1", "property": "phonon spectrum", "method": {"name": "harmonic phonons by finite displacements in r²SCAN", "program": "Our DFT code for the forces and phonopy 4.13 for the interpolation, with our own scripts for the force constants and sums", "known_error": "In our tests of r²SCAN, 11 of 136 crystals with a measured structure had an imaginary mode, and in 7 crystals whose lowest mode was at 20i to 73i cm⁻¹, VASP's lay within 9 cm⁻¹ of it."}, "notes": ["The force constants are from frozen waves at 6 distinct wavevectors, on a superlattice that is at least 7 Å across.", "The LO–TO splitting is from Born charges and ε∞ found by perturbation theory in our DFT code with r²SCAN.", "The optical frequencies at Γ are without the shift of the longitudinal modes.", "The zone's boundary is listed only where a wave doubles the cell.", "The dispersion's lines are in the reciprocal axes of the conventional cell, and run from Γ up to the wave that doubles the primitive cell. A point with * is interpolated, which is least sure for the lowest branches, and can make a real mode imaginary. At ζ = 0 the longitudinal modes have their shift for that direction. On a superlattice under 10 Å across, a low mode with * can be off by half or more, as one was in our test of HfVGe.", "A negative frequency is an imaginary one.", "Wavevectors q are in the reciprocal axes of the conventional cell. After ≡ comes the shortest equivalent one.", "The remaining notes are on the crystal's structure and ground state.", "In a wide-gap oxide of Ti, V, Nb, Ta, Mo or W, the gap in r²SCAN is typically 0 to 15% below the measured edge of absorption, by our tests."], "caution": "Some of these results are doubtful; see the notes after them.", "values": {"has_imaginary_modes": true, "most_imaginary_frequency_cm-1": -104, "most_imaginary_at": "q = (1/2, 1/2, 0)", "highest_frequency_cm-1": 900, "optical_frequencies_at_gamma_cm-1": [56, 77, 79, 84, 92, 104, 112, 123, 132, 139, 143, 150, 154, 162, 170, 176, 177, 186, 188, 193, 211, 214, 224, 226, 235, 238, 256, 256, 257, 279, 292, 294, 302, 306, 311, 315, 321, 332, 345, 361, 369, 373, 382, 385, 412, 425, 440, 456, 477, 550, 553, 554, 589, 590, 615, 633, 651, 690, 705, 806, 833, 874, 887], "highest_longitudinal_frequency_at_gamma_cm-1": 900, "frequencies_at_zone_boundary_cm-1": {"q = (1/2, 1/2, 0)": [-104, -77, 71, 88, 101, 107, 118, 122, 132, 137, 140, 150, 159, 162, 163, 172, 178, 192, 195, 203, 206, 210, 213, 224, 225, 226, 235, 240, 257, 278, 283, 300, 303, 313, 321, 334, 346, 348, 355, 363, 378, 381, 398, 403, 404, 436, 440, 453, 454, 461, 482, 501, 507, 510, 562, 609, 633, 634, 719, 720, 732, 732, 858, 865, 897, 898], "q = (1/2, 1/2, 1/2)": [-72, -72, 86, 86, 100, 100, 107, 107, 130, 130, 139, 139, 163, 163, 168, 168, 174, 174, 194, 194, 205, 205, 221, 221, 227, 227, 252, 252, 275, 275, 295, 295, 309, 309, 335, 335, 360, 360, 362, 362, 393, 393, 401, 401, 426, 426, 432, 432, 449, 449, 496, 496, 510, 510, 585, 585, 638, 638, 711, 711, 739, 739, 863, 863, 896, 896], "q = (1, 0, 0) ≡ (0, 1, 0)": [28, 43, 48, 52, 60, 88, 91, 102, 102, 110, 112, 126, 132, 148, 155, 163, 163, 169, 178, 183, 188, 188, 208, 218, 224, 227, 233, 234, 235, 250, 258, 267, 276, 295, 296, 302, 306, 310, 316, 319, 334, 347, 365, 367, 375, 391, 407, 425, 442, 442, 471, 477, 552, 555, 590, 594, 606, 615, 643, 645, 697, 768, 833, 836, 887, 891], "q = (1, 0, 1/2) ≡ (0, 1, 1/2)": [82, 82, 83, 83, 104, 104, 106, 106, 121, 121, 135, 135, 136, 136, 152, 152, 166, 166, 175, 175, 197, 197, 215, 215, 226, 226, 234, 234, 264, 264, 264, 264, 278, 278, 301, 301, 314, 314, 328, 328, 340, 340, 366, 366, 370, 370, 406, 406, 418, 418, 485, 485, 555, 555, 571, 571, 602, 602, 664, 664, 744, 744, 811, 811, 889, 889], "q = (0, 0, 1/2)": [83, 83, 83, 83, 100, 100, 106, 106, 119, 119, 136, 136, 140, 140, 154, 154, 166, 166, 167, 167, 201, 201, 215, 215, 229, 229, 235, 235, 264, 264, 269, 269, 272, 272, 300, 300, 315, 315, 325, 325, 346, 346, 361, 361, 370, 370, 409, 409, 415, 415, 487, 487, 555, 555, 569, 569, 602, 602, 665, 665, 746, 746, 811, 811, 889, 889]}, "dispersion_cm-1": {"(ζ, 0, 0)": {"ζ = 0": [0, 0, 0, 56, 77, 79, 87, 92, 104, 112, 123, 136, 139, 143, 150, 154, 162, 170, 177, 177, 186, 188, 193, 211, 214, 226, 232, 238, 256, 257, 257, 275, 292, 294, 302, 306, 308, 311, 321, 332, 345, 361, 369, 369, 383, 385, 412, 425, 440, 445, 456, 477, 550, 553, 578, 589, 590, 633, 651, 690, 705, 806, 833, 834, 874, 887], "ζ = 1/2*": [-104, -77, 72, 85, 102, 107, 119, 127, 129, 135, 139, 148, 160, 161, 168, 169, 179, 191, 195, 204, 207, 207, 211, 224, 229, 230, 233, 236, 258, 276, 290, 292, 307, 316, 317, 335, 345, 348, 354, 364, 378, 381, 399, 401, 404, 436, 440, 452, 454, 461, 482, 501, 507, 510, 562, 609, 633, 634, 719, 720, 732, 732, 858, 865, 897, 898], "ζ = 1": [28, 43, 48, 52, 60, 88, 91, 102, 102, 110, 112, 126, 132, 148, 155, 163, 163, 169, 178, 183, 188, 188, 208, 218, 224, 227, 233, 234, 235, 250, 258, 267, 276, 295, 296, 302, 306, 310, 316, 319, 334, 347, 365, 367, 375, 391, 407, 425, 442, 442, 471, 477, 552, 555, 590, 594, 606, 615, 643, 645, 697, 768, 833, 836, 887, 891]}, "(0, ζ, 0)": {"ζ = 0": [0, 0, 0, 67, 77, 79, 84, 104, 109, 112, 123, 132, 143, 147, 150, 154, 163, 170, 176, 177, 188, 193, 208, 214, 225, 226, 231, 235, 239, 256, 257, 258, 279, 292, 294, 302, 310, 312, 315, 321, 332, 345, 369, 373, 378, 383, 407, 425, 428, 456, 468, 478, 553, 554, 589, 590, 615, 615, 633, 651, 696, 768, 833, 836, 887, 891], "ζ = 1/2*": [18, 25, 36, 59, 67, 86, 89, 103, 108, 112, 117, 129, 132, 149, 152, 159, 167, 167, 177, 179, 188, 191, 208, 216, 224, 227, 232, 235, 237, 252, 257, 264, 277, 294, 295, 301, 309, 310, 315, 320, 334, 346, 368, 370, 374, 388, 407, 425, 432, 452, 470, 477, 553, 555, 590, 591, 611, 615, 637, 649, 697, 768, 833, 836, 887, 891], "ζ = 1": [28, 43, 48, 52, 60, 88, 91, 102, 102, 110, 112, 126, 132, 148, 155, 163, 163, 169, 178, 183, 188, 188, 208, 218, 224, 227, 233, 234, 235, 250, 258, 267, 276, 295, 296, 302, 306, 310, 316, 319, 334, 347, 365, 367, 375, 391, 407, 425, 442, 442, 471, 477, 552, 555, 590, 594, 606, 615, 643, 645, 697, 768, 833, 836, 887, 891]}, "(0, 0, ζ)": {"ζ = 0": [0, 0, 0, 56, 77, 84, 84, 92, 109, 112, 124, 132, 139, 144, 150, 162, 165, 170, 176, 177, 186, 190, 211, 213, 225, 226, 235, 237, 238, 256, 257, 257, 279, 292, 298, 306, 311, 315, 321, 321, 335, 361, 369, 373, 382, 385, 395, 412, 433, 440, 472, 477, 550, 553, 554, 590, 615, 633, 646, 690, 705, 769, 806, 850, 874, 900], "ζ = 1/4*": [48, 61, 80, 84, 87, 89, 100, 104, 107, 112, 122, 131, 132, 149, 150, 154, 163, 165, 173, 181, 182, 200, 217, 219, 219, 220, 236, 245, 245, 257, 260, 264, 276, 295, 302, 303, 313, 315, 316, 319, 337, 363, 368, 372, 374, 383, 391, 399, 427, 432, 477, 487, 553, 554, 554, 593, 599, 611, 658, 683, 720, 767, 798, 833, 882, 898], "ζ = 1/2": [83, 83, 83, 83, 100, 100, 106, 106, 119, 119, 136, 136, 140, 140, 154, 154, 166, 166, 167, 167, 201, 201, 215, 215, 229, 229, 235, 235, 264, 264, 269, 269, 272, 272, 300, 300, 315, 315, 325, 325, 346, 346, 361, 361, 370, 370, 409, 409, 415, 415, 487, 487, 555, 555, 569, 569, 602, 602, 665, 665, 746, 746, 811, 811, 889, 889]}}, "density_of_states": {"bin_width_cm-1": 50, "percent_of_modes": [1, 7, 11, 11, 12, 8, 9, 7, 8, 3, 3, 3, 3, 1, 4, 1, 2, 4], "percent_imaginary": 0.9}, "mean_frequency_cm-1": null, "zero_point_energy_meV_per_atom": null, "vibrational_entropy_J_per_K_mol_atoms": null, "isochoric_heat_capacity_J_per_K_mol_atoms": null}, "structure": {"cell": {"a": 3.879, "b": 26.363, "c": 5.594}, "sites": [["Ca", "4a", 0, 0.0505, 0], ["Ca", "4a", 0, 0.2127, 0.4448], ["Nb", "4a", 0, 0.3388, 0.4875], ["Nb", "4a", 0, 0.4415, 0.0109], ["O", "4a", 0, 0.0452, 0.5534], ["O", "4a", 0, 0.1485, 0.0271], ["O", "4a", 0, 0.2829, 0.6988], ["O", "4a", 0, 0.3007, 0.2139], ["O", "4a", 0, 0.3839, 0.8358], ["O", "4a", 0, 0.4111, 0.339], ["O", "4a", 0, 0.4858, 0.735]], "relaxed_in": "r²SCAN", "starting_structure": "a guess, made by putting other elements into another crystal's structure, and relaxing or resizing it with learned potentials"}, "ground_state": {"method": "r²SCAN", "program": "our DFT code", "energy_above_hull_meV_per_atom": 22, "magnetic_order": "none"}, "notes_on_the_results": {"notes": ["There are imaginary modes at 2 of the 6 wavevectors that were calculated. The lowest calculated mode is 104i cm⁻¹ at q = (1/2, 1/2, 0). It has 90% of its kinetic energy on O. O moves furthest. So the crystal would distort at 0 K, unless zero-point motion prevents it. Heat can make such a structure stable, which harmonic phonons can't show.", "The sums over the modes don't count as values, since they need every mode to be real. With every imaginary mode, which is 0.9% of all, taken as a real one of the same size, the sums over the zone give a mean frequency of 346 cm⁻¹, a zero-point energy of 64.3 meV per atom, and at 298 K an entropy of 20.9 and a heat capacity of 19.4 J/(K·mol of atoms). The lowest gap in the spectrum runs from 865 to 874 cm⁻¹.", "The remaining notes are on the crystal's structure and ground state.", "The crystal lies 22 meV per atom above another structure of this formula, in space group Pna2_1."]}, "run_times": {"this_property": ["Our DFT code, r²SCAN single point (22 atoms, 120 k-points): 51 s on 4 vCPUs (AMD EPYC).", "Our DFT code, r²SCAN single point, 176 runs: from 16 s (22 atoms, 120 k-points) to 55 s (44 atoms, 60 k-points) on 16 vCPUs (AMD EPYC), summing to 1.7 h.", "Our DFT code, r²SCAN DFPT permittivity and Born charges with their ground state (22 atoms, 40 k-points, further k-points of its own for the field's response): 31 s on 16 vCPUs (AMD EPYC).", "phonopy, phonon spectrum and thermal properties from given force constants (22 atoms): 7 s on 4 vCPUs (AMD EPYC).", "phonopy, phonon density of states from given force constants (22 atoms): 3 s on 4 vCPUs (AMD EPYC).", "phonopy, phonon dispersion from given force constants (22 atoms): 2 s on 4 vCPUs (AMD EPYC).", "Together these used 28 vCPU-hours."]}}